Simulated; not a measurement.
{"formula": "CaC18", "space_group": "P-62m", "property": "relaxed structure and formation energy", "method": {"name": "r²SCAN+rVV10", "program": "dft", "known_error": "On layered crystals in our tests, it missed measured formation enthalpies by 0.08 eV per atom and volumes by 1.9% on average. Its competing phases and elements may have used one too. Put on one zero, their energies agreed within 0.13 meV per atom in nine of ten, but about one magnetic run in fifty ended in another state."}, "notes": ["A learned potential took the relaxation's first steps, and DFT finished it. No distortion of lower symmetry was looked for, except any that an order of spins or orbitals brings, so the crystal may be unstable against one.", "The hull is built from a list of measured and predicted phases of these elements, in the same method. Most of those were relaxed by a learned potential and then loosely by DFT, which in a few left the potential's cell as it was.", "The states at the Fermi level are averaged over about 0.1 eV.", "A label such as C1 counts that element's sites, in the structure's order.", "The formation energy is relative to fcc Ca and graphite.", "Our list of phases has no other structure of this formula, so none was compared."], "values": {"formation_energy_eV_per_atom": -0.019, "energy_above_hull_meV_per_atom": 20, "cohesive_energy_eV_per_atom": 7.44, "band_gap_eV": 0.0, "states_at_fermi_level_per_eV_per_atom": 0.13, "unenhanced_sommerfeld_coefficient_mJ_per_K2_per_mol_of_atoms": 0.32, "density_g_per_cm3": 2.41, "volume_Å3_per_atom": 9.28, "magnetic_order": "none", "dimensions_of_bonding": 2, "is_polar": false, "nearest_neighbours_Å": {"C–C": 1.42, "Ca–C": 2.67}, "neighbours": {"Ca": "12 C at 2.67 Å", "C1": "3 C at 1.42 Å", "C2": "3 C at 1.43 Å", "C3": "3 C (1 at 1.42 and 2 at 1.43 Å)", "C4": "3 C (2 at 1.42 and 1 at 1.43 Å) and 1 Ca at 2.67 Å", "C5": "3 C (2 at 1.42 and 1 at 1.43 Å) and 1 Ca at 2.67 Å"}, "lowest_mixture_of_other_formulas": [{"formula": "C", "share_of_atoms": 0.868}, {"formula": "Ca2C3", "space_group": "C2/m", "share_of_atoms": 0.132, "formation_energy_eV_per_atom": -0.296, "structure_is_from": "our own calculations"}], "energy_above_that_mixture_meV_per_atom": 20}, "structure": {"cell": {"a": 4.275, "c": 11.142}, "sites": [["Ca", "1a", 0, 0, 0], ["C", "1b", 0, 0, 0.5], ["C", "2d", "1/3", "2/3", 0.5], ["C", "3g", 0.3333, 0, 0.5], ["C", "6i", 0.3331, 0, 0.2032], ["C", "6i", 0.6669, 0, 0.2032]], "relaxed_in": "r²SCAN+rVV10", "before_relaxation": {"source": "a guess, made by putting other elements into another crystal's structure, and relaxing or resizing it with learned potentials", "space_group": "P-62m", "cell": {"a": 4.276, "c": 11.339}, "sites": [["Ca", "1a", 0, 0, 0], ["C", "1b", 0, 0, 0.5], ["C", "2d", "1/3", "2/3", 0.5], ["C", "3g", 0.3334, 0, 0.5], ["C", "6i", 0.3328, 0, 0.1971], ["C", "6i", 0.6672, 0, 0.1972]]}}, "notes_on_the_results": {"notes": ["The strongest bonds, judged by their lengths, form layers, and the shortest contact between those is C–C at 3.31 Å.", "The relaxed crystal is itself among the listed phases, one built by analogy with a form of LiC₁₈.", "No moments survive from a start with parallel spins."]}, "run_times": {"relaxation_and_ground_state": ["The learned potential PET-MAD, first guess at the structure, which DFT may not use (19 atoms): 11 s on 4 vCPUs (Intel Xeon).", "r²SCAN+rVV10 single point, 2 runs (19 atoms): 12 s (256 k-points, light settings) and 18 s (54 k-points, spin-polarised) on 4 vCPUs (AMD EPYC).", "r²SCAN+rVV10 single point (19 atoms, 256 k-points, spin-polarised, light settings): 9 s on 16 vCPUs (AMD EPYC).", "r²SCAN+rVV10 relaxation, 2 runs (19 atoms): 14 s (324 k-points, 8 steps) and 17 s (720 k-points, 6 steps) on 16 vCPUs (AMD EPYC).", "r²SCAN+rVV10 single point with band energies (19 atoms, 324 k-points, bands at 120 k-points): 10 s on 16 vCPUs (AMD EPYC).", "Together these used 16 vCPU-minutes."]}}